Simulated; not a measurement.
{"title": "Cd dissolved in V₂AlC", "series": ["Cd in conducting carbides, between the sites", "Cd in conducting carbides, on a metal's site", "Cd in conducting carbides, on a non-metal's site", "Guests in V₂AlC, between the sites", "Guests in V₂AlC, on the Al site", "Guests in V₂AlC, on the C site", "Guests in V₂AlC, on the V site"], "method": "Plane-wave PAW DFT in our DFT code, in a neutral periodic cell of the ideal crystal, of fixed size, at 0 K, with no zero-point energy or spin–orbit coupling. The learned potential PET-OMat-S 1.0 proposed starting structures, and gives none of the values. r²SCAN relaxed them with quicker settings: a 2×2×2 k-mesh, a smearing of 0.2 eV, coarser grids, larger cores for a host's late metals, and plane waves that fade out around 390 eV. r²SCAN's energies are single points at those structures, on a 6×6×5 mesh (interpolated from a coarser one) with that cutoff at 390 eV and a search for lower electronic and magnetic states, and are extrapolated from a smearing of 0.1 eV to none. PBEsol, RPBE and optB86b-vdW gave single points on the coarse mesh, with spin only where r²SCAN has moments and with those structures stretched to each one's own lattice, and take r²SCAN's correction for the mesh.", "definitions": "A solution energy is that of putting one guest atom in the crystal, and is positive where that costs energy. The guest comes from hexagonal close-packed Cd. A removed host atom joins its own pure element (body-centred cubic V; face-centred cubic Al; diamond), so energies for different sites aren't for one equilibrium. A relaxation volume is by how much the defect would swell the crystal at a fixed shape (which the bulk modulus also assumes), from the cell's pressure. The strain energy is roughly what that swelling would take off the solution energy, and hasn't been taken off.", "known_errors": "These solution energies haven't been checked against measurements. In tests, a final mesh 1.6 times as dense moved 9 solution energies by 0.03 eV on average (0.9% of their size, and 0.06 eV at most). Cells of twice the size moved 15 solution energies by 0.05 eV on average (1.4% of their size, and 0.19 eV at most). VASP in our DFT code's place moved 9 solution energies by 0.01 eV on average (0.3% of their size, and 0.03 eV at most).", "host": {"name": "V₂AlC", "structure": "layered MAX phase", "space_group": "P6_3/mmc (194)", "r²SCAN lattice constants, Å": [2.886, 2.886, 13.119], "r²SCAN bulk modulus, GPa": 185, "supercell": "128 sites, at least 11.54 Å from their images", "formation energy, eV per atom": {"r²SCAN": -0.62, "PBEsol": -0.58, "RPBE": -0.56, "optB86b-vdW": -0.57}}, "sites": {"on the V site": {"solution energy, eV": {"against pure V": {"r²SCAN": 3.94, "PBEsol": 3.95, "RPBE": 3.91, "optB86b-vdW": 3.87}}, "agreement": "r²SCAN, PBEsol, RPBE and optB86b-vdW put it from 3.87 to 3.95 eV, a spread of 2% of r²SCAN's value.", "in r²SCAN": {"guest's nearest atoms' distances, Å": {"C": [2.35, 2.35, 2.35], "Al": [2.61, 2.61, 2.61], "V": [2.91, 2.92, 2.92, 2.92, 2.92, 2.92]}, "guest's moment, μB": 0.0, "relaxation volume, Å³": 9.1, "those distances in the perfect crystal, Å": {"C": [2.01, 2.01, 2.01]}, "guest's distance from the site, Å": 0.38, "largest move of a host atom, Å": 0.18, "strain energy of the fixed cell, eV": 0.03, "atoms around the guest (x y z from it, Å)": "C -1.51 0.87 -1.57; C 0.00 -1.75 -1.57; C 1.51 0.87 -1.58; Al 0.00 1.81 1.88; Al 1.57 -0.91 1.88; Al -1.56 -0.90 1.88; V 1.46 2.49 -0.42; V 2.88 0.02 -0.42; V -1.46 2.49 -0.41; V -2.89 0.02 -0.42; V 1.43 -2.51 -0.41; V -1.43 -2.51 -0.42; V 0.00 1.65 -2.64; V 1.43 -0.83 -2.64; V -1.43 -0.83 -2.63"}}, "on the Al site": {"solution energy, eV": {"against pure Al": {"r²SCAN": 1.3, "PBEsol": 1.11, "RPBE": 1.25, "optB86b-vdW": 1.17}}, "agreement": "r²SCAN, PBEsol, RPBE and optB86b-vdW put it from 1.11 to 1.30 eV, a spread of 15% of r²SCAN's value.", "in r²SCAN": {"guest's nearest atoms' distances, Å": {"V": [2.77, 2.77, 2.77, 2.77, 2.77, 2.77], "Al": [2.89, 2.89, 2.89, 2.89, 2.89, 2.89]}, "guest's moment, μB": 0.0, "relaxation volume, Å³": 5.4, "those distances in the perfect crystal, Å": {"V": [2.72, 2.72, 2.72, 2.72, 2.72, 2.72], "Al": [2.89, 2.89, 2.89, 2.89, 2.89, 2.89]}, "guest's distance from the site, Å": 0.0, "largest move of a host atom, Å": 0.05, "strain energy of the fixed cell, eV": 0.01, "atoms around the guest (x y z from it, Å)": "V 1.46 0.84 -2.20; V 1.46 0.84 2.20; V 0.00 -1.69 2.19; V 0.00 -1.69 -2.19; V -1.46 0.85 2.19; V -1.46 0.84 -2.19; Al -1.44 -2.51 0.00; Al -2.89 0.01 0.00; Al 1.44 -2.51 0.00; Al -1.45 2.50 0.00; Al 2.89 0.01 0.00; Al 1.45 2.50 0.00"}}, "on the C site": {"solution energy, eV": {"against pure C": {"r²SCAN": 9.0, "PBEsol": 8.79, "RPBE": 8.58, "optB86b-vdW": 8.61}}, "agreement": "r²SCAN, PBEsol, RPBE and optB86b-vdW put it from 8.58 to 9.00 eV, a spread of 5% of r²SCAN's value.", "in r²SCAN": {"guest's nearest atoms' distances, Å": {"V": [2.34, 2.34, 2.34, 2.68, 2.68, 2.68], "Al": [2.95, 2.95, 2.95]}, "guest's moment, μB": 0.0, "relaxation volume, Å³": 24.2, "those distances in the perfect crystal, Å": {"V": [2.01, 2.01, 2.01, 2.01, 2.01, 2.01]}, "guest's distance from the site, Å": 0.89, "largest move of a host atom, Å": 0.66, "strain energy of the fixed cell, eV": 0.22, "atoms around the guest (x y z from it, Å)": "V -1.99 1.15 -0.40; V 0.00 -2.30 -0.40; V 2.00 1.15 -0.40; V -1.48 -0.86 2.06; V 0.00 1.71 2.06; V 1.48 -0.86 2.06; Al -0.01 1.70 -2.41; Al 1.47 -0.86 -2.41; Al -1.48 -0.86 -2.41; C 1.44 2.53 0.93; C 2.91 -0.01 0.93; C -1.45 2.53 0.94; C 1.46 -2.52 0.94; C -1.47 -2.52 0.93; C -2.92 -0.01 0.93; V 0.00 3.31 -0.19; V 2.87 -1.66 -0.19; V -2.87 -1.66 -0.19"}}, "added, as an interstitial": {"solution energy, eV": {"r²SCAN": 4.82, "PBEsol": 4.63, "RPBE": 4.57, "optB86b-vdW": 4.49}, "agreement": "r²SCAN, PBEsol, RPBE and optB86b-vdW put it from 4.49 to 4.82 eV, a spread of 7% of r²SCAN's value.", "in r²SCAN": {"form": "The guest is on a site of Al, 0.02 Å from its centre. An atom of Al (3.3 Å from the guest) lies off the sites, 2.26 Å from an atom of Al.", "guest's nearest atoms' distances, Å": {"V": [2.75, 2.75, 2.77, 2.77, 2.77, 2.77], "Al": [2.87, 2.87, 2.96, 2.96, 3.02, 3.02, 3.33]}, "guest's moment, μB": 0.0, "relaxation volume, Å³": 21.0, "atoms around the guest (x y z from it, Å)": "V -1.49 0.86 2.15; V -1.49 0.86 -2.15; V 1.45 0.87 2.19; V 1.45 0.87 -2.19; V -0.03 -1.69 -2.19; V -0.03 -1.69 2.19; Al 1.43 -2.49 0.00; Al 2.87 0.00 0.00; Al 1.54 2.53 0.00; Al -1.42 -2.60 0.00; Al -2.96 -0.59 0.00; Al -0.97 2.86 0.00; Al -2.88 1.67 0.00", "strain energy of the fixed cell, eV": 0.17}}}, "run_times": ["r²SCAN relaxation of the perfect supercell, in our DFT code (128 atoms): 65 s on 16 vCPUs (AMD EPYC).", "r²SCAN single points at the full cutoff, on the fine mesh with a search for lower electronic states, and on the coarse mesh, in our DFT code (128 atoms): 1,558 s on 16 vCPUs (AMD EPYC).", "single points in PBEsol, RPBE, optB86b-vdW, in our DFT code (128 atoms): 207 s on 8 vCPUs (AMD EPYC).", "relaxations of a reference crystal or molecule in each functional, in our DFT code, 10 runs (1 to 8 atoms): 4 to 51 s each on 8 vCPUs (AMD EPYC, AMD EPYC 9755, Intel Xeon, Intel Xeon 6975P-C).", "a search for single sites' forms with the learned potential PET-OMat-S 1.0, which only proposes structures, 3 runs (128 atoms): 44 to 83 s each on 4 vCPUs (AMD EPYC, Intel Xeon).", "r²SCAN relaxations of one site, in our DFT code, 3 runs (128 atoms): 86 to 117 s each on 8 vCPUs (AMD EPYC 9755).", "r²SCAN single points at the full cutoff, on the fine mesh with a search for lower electronic states, and on the coarse mesh, in our DFT code, 8 runs (128 to 129 atoms): 35 to 76 s each on one H100.", "single points in PBEsol, RPBE, optB86b-vdW, in our DFT code, 4 runs (128 to 129 atoms): 10 to 48 s each on one H100.", "a search for forms and paths with the learned potential PET-OMat-S 1.0, which only proposes structures (129 atoms): 2,060 s on 8 vCPUs (AMD EPYC).", "a stretch of the search for the lowest path, which is many r²SCAN relaxations and elastic bands, in our DFT code (129 atoms): 292 s on one H100."]}